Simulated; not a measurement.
{"formula": "Sc3WRu4", "space_group": "R-3m", "property": "plasma frequency and Fermi velocity", "method": {"name": "r²SCAN", "program": "The DFT code and BoltzTraP2 26.3.1", "known_error": "In our tests on 28 metals, its plasma frequencies missed the measured ones by 13% in the median and were mostly too high, most of all in the magnets Fe and FeSn, at 1.7 and 2.6 times the measured."}, "notes": ["BoltzTraP2 interpolated the bands from 169 irreducible k-points. The sums over the Fermi surface are at 300 K, without spin–orbit coupling. The plasma frequency is Drude's, unscreened. All electrons are taken to have one mean free path λ, which isn't calculated. Correlations that make electrons heavier are left out."], "values": {"plasma_frequency_eV": 4.76, "rms_fermi_velocity_1e5_m_per_s": 7.46, "resistivity_times_mean_free_path_1e-16_ohm_m2": 16.7, "lowest_plasma_frequency_eV": 4.72, "highest_plasma_frequency_eV": 4.85, "resistivity_times_mean_free_path_along_best_axis_1e-16_ohm_m2": 16.6, "resistivity_times_mean_free_path_along_worst_axis_1e-16_ohm_m2": 16.9}, "structure": {"cell": {"a": 4.475, "c": 21.931}, "sites": [["Sc", "3a", 0, 0, 0], ["Sc", "6c", 0, 0, 0.2514], ["W", "3b", 0, 0, 0.5], ["Ru", "6c", 0, 0, 0.1299], ["Ru", "6c", 0, 0, 0.3805]], "relaxed_in": "r²SCAN", "starting_structure": "a guess, made by putting other elements into another crystal's structure, and relaxing or resizing it with learned potentials"}, "ground_state": {"method": "r²SCAN", "program": "dft", "energy_above_hull_meV_per_atom": 0, "magnetic_order": "none"}, "notes_on_the_results": {"notes": ["The plasma frequency is 4.72 eV in the ab plane and 4.85 along c, with a root mean square of 4.76. On their own k-mesh, these sums have 0.25 states per eV and atom at the Fermi level.", "The resistivity times λ is 16.6 × 10⁻¹⁶ Ω m² in the ab plane and 16.9 along c, with a harmonic mean of 16.7."]}, "run_times": {"this_property": ["r²SCAN single point with band energies, 2 runs (8 atoms, 392 k-points): 16 s (bands at 88 k-points) and 22 s (bands at 169 k-points) on 4 vCPUs (AMD EPYC).", "r²SCAN single point with band energies (8 atoms, 392 k-points, bands at 320 k-points): 12 s on 16 vCPUs (AMD EPYC).", "BoltzTraP2, band interpolation and Boltzmann transport, 2 runs (8 atoms, 3 bands): 7 s (88 irreducible k-points) and 7 s (169 irreducible k-points) on 4 vCPUs (AMD EPYC).", "Together these used 6.7 vCPU-minutes."]}}